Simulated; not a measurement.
{"material": "F-43m AlP(110) on R3m RbIO₃(11-20)", "family": "junctions of semiconductors and insulators", "design": {"substrate": "RbIO3", "film": "AlP", "fit": 1}, "method": "One abrupt interface between two stoichiometric slabs in vacuum, at 0 K, with the film strained to the substrate. Indices are on the axes of each space group's standard setting. Each crystal was relaxed beforehand in r²SCAN+rVV10 in VASP. The learned potential PET-MAD ranked its faces and endings, and with D3 chose the arrangement, and but for magnetic metals and some other magnets set the film's thinning and inner displacements and each slab's far face, which DFT holds as they are. r²SCAN+rVV10 in our DFT code (PAW, 480 eV, dipole correction) relaxed up to 6 Å on each side of the interface, and the same atoms of each slab alone, for up to three pairs of endings. The values are those of the pair with the highest work of separation less the cost of its two cuts, which is the potential's less what the bare slabs gain in DFT. Band edges are those of the unstrained bulk crystals in HSE06, plus any spin–orbit shift from r²SCAN in VASP, lined up by the atoms' potentials in each slab's middle, and followed to the interface along any field there.", "check_against_measurements": {"summary": "The valence offsets were compared with published measurements on 103 pairs, whatever face was measured, and the conduction offsets on 40, many of them derived from measured gaps. They were 0.91 and 0.93 eV off (root mean square). Half of the valence offsets were within 0.38 eV, but 19 missed by over 1 eV, and the worst by 3.9 eV. Sorted afterwards, those with a face that is said to be made neutral by a partly filled plane, or with a warning of a field, did no better than predicting no change, and those with a gap of over 6 eV were about 1.2 eV off. The work and the dipole are unchecked. About a fifth of the library was added after this comparison: most of its magnets, ordered alloys and semimetals, every crystal of over 24 atoms, and those with Pr, Nd or a noble gas.", "properties": {"valence offset": {"bar": "missed, with a mean error in a change of 0.92 eV, against a bar of 0.35 and 1.76 for predicting no change", "least_change_taken_as_resolved": "0.95 eV"}, "conduction offset": {"bar": "missed, with a mean error in a change of 0.70 eV, against a bar of 0.35 and 1.42 for predicting no change", "least_change_taken_as_resolved": "0.95 eV"}}}, "known_limit": "Our DFT code often warns that a k-mesh, which is shifted off Γ, lacks the crystal's symmetry. For 107 bulk crystals with that warning, the HSE06 gaps were within 0.1 eV of VASP's. Its effect on the slabs is untested.", "warnings": ["Nothing tests how far the two crystals would react in time, or whether this interface could be grown. Other faces, endings or oxygen contents can give very different values."], "caution": "Some of these results are doubtful; see the notes after them.", "substrate": {"formula": "RbIO3", "space_group": "R3m", "lattice_lengths_A": [6.315, 6.315, 7.751], "face": "(11-20)", "cells_in_the_ending": 1, "outer_planes_before_relaxing": "O, RbIO at 1.4 Å, O at 2.8 Å", "on_the_relaxed_bare_face": "each element's outermost atom lies at a depth of 0.0 Å for O, 1.1 Å for I and 1.2 Å for Rb", "hse06_gap_eV": 3.59, "r2scan_rvv10_gap_without_spin_orbit_coupling_eV": 3.05, "spin_orbit_coupling_included": true, "bare_ionisation_energy_eV": 6.67, "bare_electron_affinity_eV": 3.09}, "film": {"formula": "AlP", "space_group": "F-43m", "lattice_lengths_A": [5.464, 5.464, 5.464], "face": "(110)", "cells_in_the_ending": 1, "outer_planes_before_relaxing": "AlP, AlP at 1.9 Å", "on_the_relaxed_bare_face": "each element's outermost atom lies at a depth of 0.0 Å for P and 0.6 Å for Al", "note": "The lattice lengths are the unstrained crystal's, and the bare levels the strained film's.", "hse06_gap_eV": 2.27, "r2scan_rvv10_gap_without_spin_orbit_coupling_eV": 1.86, "spin_orbit_coupling_included": false, "bare_ionisation_energy_eV": 6.3, "bare_electron_affinity_eV": 4.03}, "fit": "4 cells of AlP(110) on 3 of RbIO₃(11-20), with [1-10] along [0001], in 84.8 Å² and 170 atoms; the film is strained by +0.3% and +0.1% in the plane and +0.0% along its normal", "values": {"valence_offset_eV": 1.67, "conduction_offset_eV": 0.34, "work_of_separation_J_per_m2": 1.01, "shortest_distance_across_A": 1.58, "interface_dipole_eV": 1.29, "alignment": "staggered (type II), with the lower conduction edge in RbIO₃ and the higher valence edge in AlP"}, "standard_errors": {}, "definitions": {"valence_offset_eV": "The film's valence edge less the substrate's.", "conduction_offset_eV": "The film's conduction edge less the substrate's.", "work_of_separation_J_per_m2": "The energy to part the interface into two relaxed slabs, with the film still strained.", "shortest_distance_across_A": "The shortest distance between an atom of the substrate and one of the film.", "interface_dipole_eV": "How far joining raises the film's levels against the substrate's, from where a common vacuum level puts them."}, "search": ["the learned potential PET-MAD, with D3's dispersion, relaxed 32 placings, and has a work of separation of 0.85 J/m² for this one", "RbIO₃ ends, before relaxing and in one cell of its face, in O, RbIO at 1.4 Å, O at 2.8 Å", "AlP ends, before relaxing and in one cell of its face, in AlP, AlP at 1.9 Å"], "other_endings": [], "bonding": "shortest distance across 1.58 Å (P–O, the film's atom first); contacts within 1.17 times their covalent radii and 0.7 Å of both atoms' shortest: P–O 1.2 per nm² at 1.58 Å, Al–O 3.5 per nm² at 1.83–1.84 Å, P–Rb 3.5 per nm² at 3.48–3.54 Å", "structure": {"cell_A": [[4.482, 6.324, 0.0], [-8.924, 6.324, 0.0], [0.0, 0.0, 50.4]], "symbols": "O Rb I O O O Rb I O O O Rb I O O O Rb I O O O Rb I O O O Rb I O O O Rb I O O O Rb I O O O Rb I O O O Rb I O O O Rb I O O O Rb I O O O Rb I O O O Rb I O O O Rb I O O O Rb I O O O Rb I O O O Rb I O O Al P Al P Al P Al P Al P Al P Al P Al P Al P Al P Al P Al P Al P Al P Al P Al P Al P Al P Al P Al P Al P Al P Al P Al P Al P Al P Al P Al P Al P Al P Al P Al P Al P Al P Al P Al P Al P Al P Al P Al P", "substrate_atoms": 90, "positions_from_the_learned_potential_A": [[-2.18, 8.06, 6.59], [-4.42, 9.55, 7.8], [-2.13, 6.6, 7.65], [-4.8, 6.24, 7.71], [-2.36, 7.41, 9.27], [-2.29, 10.67, 9.44], [-4.49, 6.26, 10.88], [-2.16, 9.54, 10.87], [-0.34, 9.31, 10.87], [-2.31, 10.73, 12.26], [-2.31, 7.57, 12.65], [-4.45, 9.49, 14.03], [-2.17, 6.4, 14.03], [-4.83, 6.19, 14.03], [-2.31, 7.57, 15.41], [-2.31, 10.73, 15.81], [-4.45, 6.32, 17.19], [-2.16, 9.56, 17.19], [-0.36, 9.35, 17.19], [-2.31, 10.73, 18.57], [-2.31, 7.57, 18.97], [-4.44, 9.41, 20.31], [-2.18, 6.36, 20.32], [-4.82, 6.13, 20.35], [-2.38, 7.51, 21.77], [-2.21, 10.69, 22.47], [-4.35, 6.27, 23.26], [-1.71, 9.38, 23.62], [-0.15, 8.85, 22.87], [-5.23, 4.12, 24.85], [-6.65, 8.06, 6.59], [0.04, 3.22, 7.8], [-6.6, 6.6, 7.65], [4.14, 6.24, 7.71], [-6.83, 7.41, 9.27], [2.16, 4.35, 9.44], [-4.47, 12.59, 10.88], [-6.63, 9.54, 10.87], [-4.8, 9.31, 10.87], [2.15, 4.41, 12.26], [-6.78, 7.57, 12.65], [0.01, 3.16, 14.03], [-6.63, 6.4, 14.03], [4.11, 6.19, 14.03], [-6.78, 7.57, 15.41], [2.15, 4.41, 15.81], [0.0, 0.0, 17.19], [2.3, 3.24, 17.19], [-4.82, 9.35, 17.19], [2.15, 4.41, 18.57], [-6.78, 7.57, 18.97], [-0.02, 3.07, 20.22], [-6.64, 6.34, 20.32], [4.12, 6.09, 20.36], [-6.81, 7.44, 21.81], [1.9, 4.1, 22.1], [-4.49, 12.25, 23.42], [-6.67, 9.28, 23.48], [-4.86, 9.27, 23.3], [2.05, 4.37, 24.77], [-2.19, 1.74, 6.59], [-4.43, 3.22, 7.8], [2.34, 6.6, 7.65], [-0.33, 6.24, 7.71], [2.11, 7.41, 9.27], [-2.3, 4.35, 9.44], [-0.02, 6.26, 10.88], [-2.17, 3.22, 10.87], [-0.35, 2.99, 10.87], [-2.32, 4.41, 12.26], [2.16, 7.57, 12.65], [-4.46, 3.16, 14.03], [2.3, 6.4, 14.03], [-0.36, 6.19, 14.03], [2.16, 7.57, 15.41], [-2.32, 4.41, 15.81], [0.01, 6.32, 17.19], [-2.17, 3.24, 17.19], [-0.37, 3.03, 17.19], [-2.32, 4.41, 18.57], [2.16, 7.57, 18.97], [0.03, 9.42, 20.15], [2.29, 6.33, 20.31], [-0.35, 6.15, 20.34], [2.16, 7.44, 21.84], [-2.19, 4.18, 22.18], [-0.05, 5.96, 23.18], [-2.15, 2.86, 23.45], [-0.35, 2.49, 23.58], [-1.9, 4.41, 24.95], [-0.4, 8.16, 43.21], [-2.41, 7.21, 43.81], [-3.42, 7.92, 41.79], [1.05, 7.13, 41.7], [-0.08, 7.93, 39.76], [-2.32, 7.14, 39.8], [-3.42, 7.92, 37.86], [1.05, 7.12, 37.86], [-0.07, 7.92, 35.93], [-2.3, 7.12, 35.93], [-3.42, 7.92, 33.99], [1.05, 7.12, 33.99], [-0.07, 7.92, 32.06], [-2.3, 7.12, 32.06], [-3.41, 7.93, 30.16], [1.03, 7.14, 30.11], [-0.03, 7.93, 28.13], [-2.29, 7.17, 28.18], [-3.84, 8.19, 26.77], [1.03, 7.18, 26.12], [-4.86, 11.32, 43.21], [2.05, 4.05, 43.81], [1.05, 4.76, 41.79], [-3.41, 10.29, 41.7], [-4.54, 11.09, 39.76], [2.14, 3.98, 39.8], [1.04, 4.75, 37.86], [-3.41, 10.29, 37.86], [-4.53, 11.08, 35.93], [2.16, 3.96, 35.93], [1.04, 4.75, 33.99], [-3.41, 10.29, 33.99], [-4.53, 11.08, 32.06], [2.16, 3.96, 32.06], [1.03, 4.77, 30.15], [-3.4, 10.29, 30.14], [-4.54, 11.04, 28.22], [2.15, 3.94, 28.24], [1.22, 4.82, 26.29], [-3.58, 10.39, 26.2], [-2.64, 4.99, 43.21], [-4.66, 4.05, 43.81], [-5.66, 4.76, 41.79], [-1.19, 3.96, 41.7], [-2.32, 4.76, 39.76], [-4.56, 3.98, 39.8], [-5.66, 4.75, 37.86], [-1.19, 3.96, 37.86], [-2.31, 4.75, 35.93], [-4.54, 3.96, 35.93], [-5.66, 4.75, 33.99], [-1.19, 3.96, 33.99], [-2.31, 4.75, 32.06], [-4.54, 3.96, 32.06], [-5.65, 4.76, 30.14], [-1.2, 3.98, 30.11], [-2.35, 4.82, 28.21], [-4.54, 3.97, 28.18], [-5.86, 4.81, 26.42], [-1.07, 4.01, 26.33], [-7.1, 8.16, 43.21], [-0.19, 0.89, 43.81], [-1.2, 1.59, 41.79], [-5.65, 7.13, 41.7], [-6.78, 7.93, 39.76], [-0.1, 0.82, 39.8], [-1.2, 1.59, 37.86], [-5.65, 7.12, 37.86], [-6.77, 7.92, 35.93], [-0.08, 0.8, 35.93], [-1.2, 1.59, 33.99], [-5.65, 7.12, 33.99], [-6.77, 7.92, 32.06], [-0.08, 0.8, 32.06], [-1.22, 1.6, 30.19], [-5.64, 7.13, 30.12], [-6.75, 7.9, 28.18], [-0.05, 0.76, 28.3], [-1.46, 1.73, 26.8], [-5.81, 7.18, 26.14]], "relaxed_positions_A": [[-2.18, 8.06, 6.59], [-4.42, 9.55, 7.8], [-2.13, 6.6, 7.65], [-4.8, 6.24, 7.71], [-2.36, 7.41, 9.27], [-2.29, 10.67, 9.44], [-4.49, 6.26, 10.88], [-2.16, 9.54, 10.87], [-0.34, 9.31, 10.87], [-2.31, 10.73, 12.26], [-2.31, 7.57, 12.65], [-4.45, 9.49, 14.03], [-2.17, 6.4, 14.03], [-4.83, 6.19, 14.03], [-2.31, 7.57, 15.41], [-2.31, 10.73, 15.81], [-4.45, 6.32, 17.19], [-2.16, 9.56, 17.19], [-0.36, 9.35, 17.19], [-2.31, 10.73, 18.57], [-2.31, 7.57, 18.97], [-4.44, 9.46, 20.45], [-2.15, 6.42, 20.36], [-4.83, 6.28, 20.48], [-2.26, 7.65, 21.69], [-2.34, 11.16, 22.79], [-3.94, 6.53, 23.56], [-1.78, 9.91, 23.95], [-0.34, 9.31, 23.02], [-5.17, 4.6, 25.07], [-6.65, 8.06, 6.59], [0.04, 3.22, 7.8], [-6.6, 6.6, 7.65], [4.14, 6.24, 7.71], [-6.83, 7.41, 9.27], [2.16, 4.35, 9.44], [-4.47, 12.59, 10.88], [-6.63, 9.54, 10.87], [-4.8, 9.31, 10.87], [2.15, 4.41, 12.26], [-6.78, 7.57, 12.65], [0.01, 3.16, 14.03], [-6.63, 6.4, 14.03], [4.11, 6.19, 14.03], [-6.78, 7.57, 15.41], [2.15, 4.41, 15.81], [0.0, 0.0, 17.19], [2.3, 3.24, 17.19], [-4.82, 9.35, 17.19], [2.15, 4.41, 18.57], [-6.78, 7.57, 18.97], [-0.08, 3.13, 20.4], [-6.64, 6.47, 20.42], [4.13, 6.05, 20.25], [-6.89, 7.69, 21.74], [1.76, 4.29, 22.35], [-4.66, 12.62, 23.51], [-6.72, 9.6, 23.79], [-4.95, 9.56, 23.48], [2.05, 4.74, 24.98], [-2.19, 1.74, 6.59], [-4.43, 3.22, 7.8], [2.34, 6.6, 7.65], [-0.33, 6.24, 7.71], [2.11, 7.41, 9.27], [-2.3, 4.35, 9.44], [-0.02, 6.26, 10.88], [-2.17, 3.22, 10.87], [-0.35, 2.99, 10.87], [-2.32, 4.41, 12.26], [2.16, 7.57, 12.65], [-4.46, 3.16, 14.03], [2.3, 6.4, 14.03], [-0.36, 6.19, 14.03], [2.16, 7.57, 15.41], [-2.32, 4.41, 15.81], [0.01, 6.32, 17.19], [-2.17, 3.24, 17.19], [-0.37, 3.03, 17.19], [-2.32, 4.41, 18.57], [2.16, 7.57, 18.97], [0.12, 9.44, 20.29], [2.32, 6.32, 20.29], [-0.35, 6.19, 20.3], [2.25, 7.44, 21.69], [-1.86, 4.22, 22.4], [-0.05, 6.35, 23.3], [-2.42, 3.09, 23.82], [-0.66, 2.52, 24.64], [-1.86, 5.78, 25.34], [-0.33, 8.78, 43.37], [-2.35, 7.84, 43.97], [-3.35, 8.55, 41.96], [1.12, 7.75, 41.87], [-0.01, 8.55, 39.93], [-2.25, 7.77, 39.97], [-3.35, 8.54, 38.02], [1.12, 7.75, 38.02], [0.0, 8.54, 36.09], [-2.23, 7.75, 36.09], [-3.35, 8.54, 34.16], [1.12, 7.75, 34.16], [0.0, 8.54, 32.23], [-2.23, 7.75, 32.23], [-3.36, 8.59, 30.33], [1.11, 7.75, 30.26], [0.09, 8.52, 28.24], [-2.2, 7.79, 28.43], [-3.72, 8.69, 26.96], [1.19, 7.8, 26.28], [-4.79, 11.94, 43.37], [2.11, 4.67, 43.97], [1.11, 5.38, 41.96], [-3.34, 10.92, 41.87], [-4.47, 11.72, 39.93], [2.21, 4.61, 39.97], [1.11, 5.38, 38.02], [-3.34, 10.91, 38.02], [-4.46, 11.71, 36.09], [2.23, 4.59, 36.09], [1.11, 5.38, 34.16], [-3.34, 10.91, 34.16], [-4.46, 11.71, 32.23], [2.23, 4.59, 32.23], [1.11, 5.38, 30.3], [-3.37, 10.96, 30.27], [-4.51, 11.76, 28.32], [2.23, 4.56, 28.39], [1.22, 5.44, 26.47], [-3.49, 10.91, 26.36], [-2.57, 5.62, 43.37], [-4.59, 4.67, 43.97], [-5.59, 5.38, 41.96], [-1.12, 4.59, 41.87], [-2.25, 5.39, 39.93], [-4.49, 4.61, 39.97], [-5.59, 5.38, 38.02], [-1.12, 4.59, 38.02], [-2.24, 5.38, 36.09], [-4.47, 4.59, 36.09], [-5.59, 5.38, 34.16], [-1.12, 4.59, 34.16], [-2.24, 5.38, 32.23], [-4.47, 4.59, 32.23], [-5.59, 5.37, 30.3], [-1.11, 4.56, 30.33], [-2.25, 5.44, 28.47], [-4.45, 4.57, 28.38], [-5.77, 5.36, 26.62], [-1.12, 4.98, 26.49], [-7.03, 8.78, 43.37], [-0.13, 1.51, 43.97], [-1.13, 2.22, 41.96], [-5.58, 7.75, 41.87], [-6.71, 8.55, 39.93], [-0.03, 1.44, 39.97], [-1.13, 2.22, 38.02], [-5.58, 7.75, 38.02], [-6.7, 8.54, 36.09], [-0.01, 1.43, 36.09], [-1.13, 2.22, 34.16], [-5.58, 7.75, 34.16], [-6.7, 8.54, 32.23], [-0.01, 1.43, 32.23], [-1.13, 2.19, 30.26], [-5.58, 7.75, 30.28], [-6.7, 8.51, 28.33], [-0.03, 1.5, 28.24], [-1.19, 2.57, 26.4], [-5.72, 7.73, 26.31]], "largest_force_eV_per_A": 0.032}, "notes_on_the_results": {"warnings": ["The joined cell has rearranged, moving an atom of O in RbIO₃ by 1.6 Å, and another search could end elsewhere.", "The crystals have begun to react or mix, and the values include that. These atoms have lost at least half of their shortest bonds to their own crystal, and are bonded to the other: 1 O of RbIO₃ (from I to P)."]}, "run_times": ["structure search with the learned potential PET-MAD and D3 (170 atoms): 272 s on 16 vCPUs (AMD EPYC).", "r²SCAN+rVV10 potentials and edges of a bulk crystal in our DFT code, 2 runs (2 to 5 atoms): 5 to 12 s each on 16 vCPUs (AMD EPYC).", "HSE06 band edges of a bulk crystal in our DFT code, 2 runs (2 to 5 atoms): 4 to 7 s each on 16 vCPUs (AMD EPYC).", "r²SCAN+rVV10 relaxation of a slab in our DFT code, 3 runs (80 to 170 atoms): 38 to 1,134 s each on 16 vCPUs (AMD EPYC, Intel Xeon).", "r²SCAN+rVV10 single point of a slab in our DFT code, 3 runs (80 to 170 atoms): 32 to 161 s each on 16 vCPUs (AMD EPYC, Intel Xeon)."]}